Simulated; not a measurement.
{"formula": "CaY2PtO6", "space_group": "P2_1/c", "property": "Bader charges", "method": {"name": "r²SCAN, with Bader's analysis of the density", "program": "our DFT code", "known_error": "In our tests on over 100 crystals, our DFT code's and VASP's mean charges of an element differed by 0.01 e in the median, and by about 0.3 e at most, in perchlorates, where our DFT code's match a calculation with all the electrons."}, "notes": ["A Bader charge is not an oxidation state: in a salt it's usually smaller, and in an alloy it also counts how the atoms share the space.", "Our own script averages the atoms' charges, and gives any maximum of the density on a bond between two like atoms of a non-metal or metalloid to those atoms.", "The values leave out spin–orbit coupling.", "The remaining notes are on the crystal's structure and ground state.", "In our tests on compounds of Rh, Ir, Pd, Pt or Au with oxygen or a halogen, the gap in r²SCAN was typically 30 to 50% narrower than HSE06's, which may itself be too wide."], "structure": {"cell": {"a": 5.464, "b": 5.833, "c": 9.645, "beta": 124.56}, "sites": [["Ca", "2a", 0, 0, 0], ["Y", "4e", 0.2663, 0.0662, 0.7436], ["Pt", "2d", 0.5, 0, 0.5], ["O", "4e", 0.1279, 0.0734, 0.2694], ["O", "4e", 0.2555, 0.6775, 0.0589], ["O", "4e", 0.4121, 0.2095, 0.0812]], "relaxed_in": "r²SCAN", "starting_structure": "a guess, made by putting other elements into a known structure and scaling its cell"}, "values": {"mean_charges_e": {"Ca": 1.54, "Y": 2.23, "Pt": 1.57, "O": -1.26}, "mean_basin_volumes_Å3": {"Ca": 10.7, "Y": 12.7, "Pt": 12.3, "O": 13.0}}, "ground_state": {"method": "r²SCAN", "program": "our DFT code", "energy_above_hull_meV_per_atom": 67, "magnetic_order": "none"}, "run_times": {"this_property": ["Our DFT code, r²SCAN single point with Bader charges (20 atoms, 150 k-points): 14 s on 16 vCPUs (AMD EPYC)."]}}